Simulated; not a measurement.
{"formula": "Sr2C3", "space_group": "Fdd2", "property": "surface energy and band edges", "of": {"face": "(1 1 1)", "terminations": ["half a plane of Sr, with C at 1.05 Å beneath it as cut", "half a plane of Sr, with Sr at 0.12 Å and Sr at 0.59 Å beneath it as cut"]}, "method": {"name": "r²SCAN on a slab", "program": "dft"}, "notes": ["The cut leaves half of one plane on each side, and a face that ends in a whole plane can have very different values.", "The cut breaks 17.8 Sr–C (2.69 to 2.81 Å) bonds per nm², for the two new faces together.", "The slab's two sides differ, so its energy and stress are their means, and any pair of numbers is in the order of the terminations.", "The slab is bare and stoichiometric. A learned potential (PET-OMat) chose its cut and starting positions, from which r²SCAN relaxed it, with its middle held.", "The remaining notes are on the crystal's structure and ground state.", "The gap in r²SCAN is typically 20 to 30% too narrow, by our tests."], "caution": "Some of these results are doubtful; see the notes after them.", "structure": {"cell": {"a": 10.447, "b": 17.592, "c": 4.109}, "sites": [["Sr", "16b", 0.1092, 0.1886, 0], ["C", "8a", 0, 0, 0.2448], ["C", "16b", 0.1037, 0.0438, 0.2431]], "relaxed_in": "r²SCAN", "starting_structure": "a guess, made by putting other elements into another crystal's structure, and relaxing or resizing it with learned potentials", "slab": {"atoms": 100, "thickness_A": 18.7, "surface_cell": {"a": 9.03, "b": 11.23, "gamma": 94.8}}}, "values": {"mean_surface_energy_J_per_m2": null, "ionisation_energy_eV": null, "electron_affinity_eV": null}, "ground_state": {"method": "r²SCAN", "program": "dft", "energy_above_hull_meV_per_atom": 22, "magnetic_order": "none"}, "notes_on_the_results": {"notes": ["More than 3.5 Å below the face, neighbouring atoms move 0.5 Å against each other as the slab relaxes, so it may no longer be a piece of this crystal. So its figures are unreliable, and none is given as a value.", "The remaining notes are on the crystal's structure and ground state.", "The crystal lies 22 meV per atom above another structure of this formula, one from our own calculations in space group C2/m."], "on_the_method": {"known_error": "None applies, since it gives no value."}}, "run_times": {"this_property": ["The learned potential PET-OMat, first guess at the structure, which DFT may not use (10 atoms): 7 s on 4 vCPUs (Intel Xeon).", "The learned potential PET-OMat, screening and relaxations of candidate slabs, 3 runs (at most 128 atoms): from 1.7 min (1 face) to 13 min (14 faces) on 16 vCPUs (AMD EPYC), summing to 17 min.", "r²SCAN relaxation in a fixed cell, 11 runs (cell with vacuum): from 13 s (30 atoms, 12 k-points, 7 steps) to 4.4 min (50 atoms, 12 k-points, 7 steps) on 16 vCPUs, summing to 14 min.", "r²SCAN single point, 6 runs: from 11 s (20 atoms, 9 k-points, cell with vacuum) to 26 s (10 atoms, 180 k-points) on 4 vCPUs (Intel Xeon), summing to 1.8 min.", "r²SCAN single point, 15 runs: from 9 s (30 atoms, 15 k-points, cell with vacuum) to 7.2 min (100 atoms, 30 k-points, cell with vacuum) on 16 vCPUs, summing to 22 min.", "r²SCAN single point with band energies, 4 runs (cell with vacuum): from 23 s (30 atoms, 20 k-points, bands at 46 k-points) to 13 min (100 atoms, 30 k-points, bands at 14 k-points) on 16 vCPUs, summing to 19 min.", "r²SCAN single point with band energies, 2 runs (10 atoms, bands at 1 k-point): 7 s (40 k-points) and 11 s (120 k-points) on 4 vCPUs (Intel Xeon).", "HSE06 single point with band energies (10 atoms, 120 k-points, bands at 3 k-points): 33 s on 16 vCPUs (AMD EPYC).", "HSE06 single point, 2 runs (cell with vacuum): 10 s (20 atoms, 9 k-points) and 85 s (30 atoms, 15 k-points) on 16 vCPUs.", "Together these used 20 vCPU-hours.", "These runs were for 4 cuts of its faces together."]}}